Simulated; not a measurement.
{"material": "Cmcm TaB(010) on F-43m ZnTe(110)", "family": "metals on semiconductors and insulators", "design": {"substrate": "ZnTe", "film": "TaB", "fit": 1}, "method": "One abrupt interface between two stoichiometric slabs in vacuum, at 0 K, with the film strained to the substrate. Each crystal was relaxed beforehand in r²SCAN+rVV10 in VASP. The learned potential PET-MAD ranked its faces and endings, and with D3 chose the arrangement, and but for a ferromagnet set the film's thinning and inner displacements and each slab's far face, which DFT holds as they are. r²SCAN+rVV10 in our DFT code (PAW, 480 eV, dipole correction) relaxed up to 6 Å on each side of the interface, and the same atoms of each slab alone, for up to three pairs of endings. The values are those of the pair with the highest work of separation less what its two cuts cost in the potential. Band edges are those of the unstrained bulk crystals in HSE06, plus any spin–orbit shift from r²SCAN in VASP, lined up by the atoms' potentials in each slab's middle, and followed to the interface along any field there.", "check_against_measurements": {"summary": "The barriers were compared with published measurements on 249 pairs, whatever face was measured and with a pair's two barriers related by its measured gap, and were 0.45 eV off for electrons and 0.53 for holes (root mean square), with the largest misses on wide gaps. Their differences between two substrates under one metal beat predicting none, though for electrons only narrowly without the gaps of over 5 eV, but those between two metals on one substrate didn't: they were 0.44 eV off against 0.38, though 70% of those measured at 0.2 eV or more had the right sign. The works were compared with those of 62 pairs, mostly from liquid drops on ceramics or glass and then raised by 28% (the median by which the solid metals' calculated surface energies exceed their liquids' measured surface tensions), and were 0.76 J/m² too high on average, most of all on nitrides, SiC and diamond, and their differences were worse than predicting none (1.04 against 0.54 J/m²). The dipole is unchecked. Where two metals' barriers were calculated to differ by 0.65 eV or more, the measured difference was typically a third of that, so a ranking of metals is the calculation's, and may not hold in real contacts. The 25 electron barriers that were calculated at 0.6 eV or less, with 1.5 eV or more for holes, were 0.5 eV too low on average. About a fifth of the library was added after this comparison: most of its magnets, ordered alloys and semimetals, every crystal of over 24 atoms, and those with Pr, Nd or a noble gas. Eleven electron barriers with those metals, seven of them Cr's, were then 0.77 eV off, or 0.43 without Cr on BN, which was 2.2 eV too low. Three more were stopped unfinished.", "properties": {"electron barrier": {"bar": "missed, with an error in a change of substrate of 0.63 eV, against a bar of 0.40 and 1.31 for predicting no change", "least_change_taken_as_resolved": "0.65 eV"}, "hole barrier": {"bar": "missed, with an error in a change of substrate of 0.80 eV, against a bar of 0.40 and 1.71 for predicting no change", "least_change_taken_as_resolved": "0.8 eV"}}, "failed": {"a barrier's change between two metals on one substrate": "an error of 0.44 eV, against a bar of 0.40 and 0.38 for predicting no change", "work of separation": "an error in a change of 1.04 J/m², against a bar of 0.45 and 0.54 for predicting no change"}}, "warnings": ["Nothing tests whether the two crystals would react, or whether this interface could be grown. Other faces, endings or oxygen contents can give very different values."], "caution": "Some of these results are doubtful; see the notes after them.", "substrate": {"formula": "ZnTe", "space_group": "F-43m", "lattice_lengths_A": [6.085, 6.085, 6.085], "face": "(110)", "cells_in_the_ending": 1, "outer_planes_before_relaxing": "ZnTe, ZnTe at 2.2 Å", "hse06_gap_eV": 2.03, "spin_orbit_coupling_included": true, "bare_ionisation_energy_eV": 5.37, "bare_electron_affinity_eV": 3.34}, "film": {"formula": "TaB", "space_group": "Cmcm", "lattice_lengths_A": [3.273, 8.664, 3.15], "face": "(010)", "cells_in_the_ending": 1, "outer_planes_before_relaxing": "Ta, B at 0.7 Å, B at 1.8 Å, Ta at 2.5 Å", "bare_work_function_eV": 4.63}, "fit": "8 cells of TaB(010) on 3 of ZnTe(110), with [001] along [001], in 78.6 Å² and 150 atoms; the film is strained by −1.4% and −3.4% in the plane and +1.6% along its normal", "values": {"electron_barrier_eV": 1.02, "hole_barrier_eV": 1.02, "work_of_separation_J_per_m2": 2.42, "shortest_distance_across_A": 2.58, "interface_dipole_eV": 0.27}, "standard_errors": {}, "definitions": {"electron_barrier_eV": "The substrate's conduction edge less the Fermi level.", "hole_barrier_eV": "The Fermi level less the substrate's valence edge.", "work_of_separation_J_per_m2": "The energy to part the interface into two relaxed slabs, with the film still strained.", "shortest_distance_across_A": "The shortest distance between an atom of the substrate and one of the film.", "interface_dipole_eV": "How far joining raises the film's levels against the substrate's, from where a common vacuum level puts them."}, "search": ["the learned potential PET-MAD, with D3's dispersion, relaxed 32 placings of 2 pairs of endings, and has a work of separation of 2.33 J/m² for this one", "ZnTe ends, before relaxing and in one cell of its face, in ZnTe, ZnTe at 2.2 Å", "TaB ends, before relaxing and in one cell of its face, in Ta, B at 0.7 Å, B at 1.8 Å, Ta at 2.5 Å"], "other_endings": ["in the same DFT with TaB ending in B, Ta at 0.7 Å, Ta at 2.5 Å, which ranks 1.87 J/m² behind: electron barrier 1.27 eV, hole barrier 0.77 eV, dipole +0.22 eV and work of separation 0.73 J/m²"], "bonding": "shortest distance across 2.58 Å (B–Zn, the film's atom first); contacts within 1.17 times their covalent radii and 0.7 Å of both atoms' shortest: Ta–Zn 15.3 per nm² at 2.77–2.85 Å, Ta–Te 15.3 per nm² at 2.82–3.45 Å", "structure": {"cell_A": [[0.0, 6.085, 0.0], [-12.909, 0.0, 0.0], [0.0, 0.0, 44.8]], "symbols": "Zn Te Zn Te Zn Te Zn Te Zn Te Zn Te Zn Te Zn Te Zn Te Zn Te Zn Te Zn Te Zn Te Zn Te Zn Te Zn Te Zn Te Zn Te Zn Te Zn Te Zn Te Zn Te Zn Te Zn Te Zn Te Zn Te Zn Te Ta B B Ta Ta B B Ta Ta B B Ta Ta B B Ta Ta B B Ta Ta B B Ta Ta B B Ta Ta B B Ta Ta B B Ta Ta B B Ta Ta B B Ta Ta B B Ta Ta B B Ta Ta B B Ta Ta B B Ta Ta B B Ta Ta B B Ta Ta B B Ta Ta B B Ta Ta B B Ta Ta B B Ta Ta B B Ta Ta B B Ta Ta B B Ta", "substrate_atoms": 54, "positions_from_the_learned_potential_A": [[-8.61, 5.62, 7.67], [-6.46, 4.4, 6.94], [-6.46, 3.06, 9.2], [-8.61, 1.53, 9.31], [-8.61, 6.07, 11.45], [-6.45, 4.55, 11.41], [-6.45, 3.04, 13.57], [-8.61, 1.52, 13.57], [-8.61, 0.0, 15.73], [-6.45, 4.56, 15.73], [-6.45, 3.04, 17.88], [-8.61, 1.52, 17.88], [-8.6, 0.06, 20.05], [-6.46, 4.62, 19.99], [-6.36, 2.98, 21.96], [-8.6, 1.65, 22.16], [-8.58, 1.05, 24.81], [-5.81, 4.18, 24.46], [-4.31, 5.62, 7.67], [-2.15, 4.4, 6.94], [-2.15, 3.06, 9.2], [-4.31, 1.53, 9.31], [-4.3, 6.07, 11.45], [-2.15, 4.55, 11.41], [-2.15, 3.04, 13.57], [-4.3, 1.52, 13.57], [-4.3, 0.0, 15.73], [-2.15, 4.56, 15.73], [-2.15, 3.04, 17.88], [-4.3, 1.52, 17.88], [-4.28, 6.07, 20.0], [-2.14, 4.52, 20.07], [-2.14, 2.88, 22.12], [-4.31, 1.37, 22.25], [-5.49, 1.1, 24.75], [-2.14, 4.15, 24.55], [-0.01, 5.62, 7.67], [-10.76, 4.4, 6.94], [-10.76, 3.06, 9.2], [-0.0, 1.53, 9.31], [-12.91, 6.07, 11.45], [-10.76, 4.55, 11.41], [-10.76, 3.04, 13.57], [0.0, 1.52, 13.57], [0.0, 0.0, 15.73], [-10.76, 4.56, 15.73], [-10.76, 3.04, 17.88], [0.0, 1.52, 17.88], [-0.02, 6.07, 20.0], [-10.75, 4.63, 19.98], [-10.85, 2.98, 21.95], [-12.89, 1.37, 22.25], [-11.68, 1.11, 24.76], [-11.38, 4.18, 24.46], [-0.52, 1.13, 37.86], [-11.81, 2.65, 37.04], [-11.81, 1.13, 36.1], [-10.2, 2.65, 35.31], [-11.81, 1.13, 33.48], [-10.2, 2.65, 32.72], [-0.52, 1.13, 31.71], [-11.82, 2.65, 30.95], [-0.53, 1.13, 29.06], [-11.81, 2.65, 28.32], [-11.81, 1.13, 27.36], [-10.2, 2.65, 26.56], [-10.2, 1.13, 37.86], [-8.59, 2.65, 37.04], [-8.59, 1.13, 36.1], [-6.97, 2.65, 35.31], [-8.59, 1.13, 33.48], [-6.97, 2.65, 32.72], [-10.2, 1.13, 31.71], [-8.59, 2.65, 30.95], [-10.21, 1.13, 29.11], [-8.59, 2.65, 28.34], [-8.59, 1.13, 27.4], [-6.97, 2.65, 26.56], [-6.97, 1.13, 37.86], [-5.36, 2.65, 37.04], [-5.36, 1.13, 36.1], [-3.74, 2.65, 35.31], [-5.36, 1.13, 33.48], [-3.74, 2.65, 32.72], [-6.97, 1.13, 31.71], [-5.35, 2.65, 30.95], [-6.97, 1.13, 29.11], [-5.36, 2.65, 28.33], [-5.36, 1.13, 27.37], [-3.78, 2.7, 26.48], [-3.74, 1.13, 37.86], [-2.13, 2.65, 37.04], [-2.13, 1.13, 36.1], [-0.52, 2.65, 35.31], [-2.13, 1.13, 33.48], [-0.52, 2.65, 32.72], [-3.75, 1.13, 31.71], [-2.13, 2.65, 30.94], [-3.74, 1.13, 29.06], [-2.13, 2.64, 28.27], [-2.13, 1.13, 27.26], [-0.48, 2.7, 26.48], [-0.52, 4.17, 37.86], [-11.81, 5.69, 37.04], [-11.81, 4.17, 36.1], [-10.2, 5.69, 35.31], [-11.81, 4.17, 33.48], [-10.2, 5.69, 32.72], [-0.52, 4.17, 31.71], [-11.82, 5.69, 30.95], [-0.53, 4.17, 29.1], [-11.81, 5.7, 28.32], [-11.81, 4.17, 27.42], [-10.18, 5.69, 26.55], [-10.2, 4.17, 37.86], [-8.59, 5.69, 37.04], [-8.59, 4.17, 36.1], [-6.97, 5.69, 35.31], [-8.59, 4.17, 33.48], [-6.97, 5.69, 32.72], [-10.2, 4.17, 31.71], [-8.59, 5.69, 30.95], [-10.2, 4.17, 29.12], [-8.59, 5.69, 28.34], [-8.58, 4.17, 27.36], [-6.99, 5.69, 26.55], [-6.97, 4.17, 37.86], [-5.36, 5.69, 37.04], [-5.36, 4.17, 36.1], [-3.74, 5.69, 35.31], [-5.36, 4.17, 33.48], [-3.74, 5.69, 32.72], [-6.97, 4.17, 31.71], [-5.35, 5.69, 30.95], [-6.97, 4.17, 29.12], [-5.36, 5.7, 28.32], [-5.36, 4.17, 27.42], [-3.77, 5.64, 26.49], [-3.74, 4.17, 37.86], [-2.13, 5.69, 37.04], [-2.13, 4.17, 36.1], [-0.52, 5.69, 35.31], [-2.13, 4.17, 33.48], [-0.52, 5.69, 32.72], [-3.75, 4.17, 31.71], [-2.13, 5.7, 30.94], [-3.74, 4.17, 29.1], [-2.13, 5.7, 28.28], [-2.13, 4.17, 27.42], [-0.49, 5.64, 26.49]], "relaxed_positions_A": [[-8.61, 5.62, 7.67], [-6.46, 4.4, 6.94], [-6.46, 3.06, 9.2], [-8.61, 1.53, 9.31], [-8.61, 6.07, 11.45], [-6.45, 4.55, 11.41], [-6.45, 3.04, 13.57], [-8.61, 1.52, 13.57], [-8.61, 0.0, 15.73], [-6.45, 4.56, 15.73], [-6.45, 3.04, 17.88], [-8.61, 1.52, 17.88], [-8.61, 0.02, 20.04], [-6.45, 4.61, 19.98], [-6.42, 2.94, 21.95], [-8.61, 1.54, 22.17], [-8.59, 1.09, 24.82], [-5.97, 4.16, 24.4], [-4.31, 5.62, 7.67], [-2.15, 4.4, 6.94], [-2.15, 3.06, 9.2], [-4.31, 1.53, 9.31], [-4.3, 6.07, 11.45], [-2.15, 4.55, 11.41], [-2.15, 3.04, 13.57], [-4.3, 1.52, 13.57], [-4.3, 0.0, 15.73], [-2.15, 4.56, 15.73], [-2.15, 3.04, 17.88], [-4.3, 1.52, 17.88], [-4.28, 6.07, 20.03], [-2.15, 4.52, 20.06], [-2.15, 2.91, 22.15], [-4.32, 1.39, 22.25], [-5.37, 1.11, 24.82], [-2.15, 4.16, 24.57], [-0.01, 5.62, 7.67], [-10.76, 4.4, 6.94], [-10.76, 3.06, 9.2], [-0.0, 1.53, 9.31], [-12.91, 6.07, 11.45], [-10.76, 4.55, 11.41], [-10.76, 3.04, 13.57], [0.0, 1.52, 13.57], [0.0, 0.0, 15.73], [-10.76, 4.56, 15.73], [-10.76, 3.04, 17.88], [0.0, 1.52, 17.88], [-0.02, 6.08, 20.03], [-10.76, 4.61, 19.98], [-10.8, 2.94, 21.95], [-12.89, 1.38, 22.26], [-11.8, 1.11, 24.82], [-11.26, 4.16, 24.42], [-0.52, 1.15, 37.91], [-11.81, 2.67, 37.1], [-11.81, 1.15, 36.15], [-10.2, 2.67, 35.36], [-11.81, 1.15, 33.54], [-10.2, 2.67, 32.78], [-0.52, 1.15, 31.76], [-11.81, 2.67, 31.0], [-0.51, 1.15, 29.12], [-11.8, 2.67, 28.33], [-11.8, 1.15, 27.4], [-10.17, 2.66, 26.56], [-10.2, 1.15, 37.91], [-8.58, 2.67, 37.1], [-8.58, 1.15, 36.15], [-6.97, 2.67, 35.36], [-8.58, 1.15, 33.54], [-6.97, 2.67, 32.78], [-10.2, 1.15, 31.76], [-8.58, 2.67, 31.0], [-10.2, 1.15, 29.16], [-8.58, 2.66, 28.37], [-8.58, 1.14, 27.44], [-7.0, 2.66, 26.56], [-6.97, 1.15, 37.91], [-5.36, 2.67, 37.1], [-5.36, 1.15, 36.15], [-3.74, 2.67, 35.36], [-5.36, 1.15, 33.54], [-3.74, 2.67, 32.78], [-6.97, 1.15, 31.76], [-5.36, 2.67, 31.0], [-6.97, 1.15, 29.16], [-5.36, 2.67, 28.33], [-5.36, 1.15, 27.41], [-3.74, 2.71, 26.52], [-3.74, 1.15, 37.91], [-2.13, 2.67, 37.1], [-2.13, 1.15, 36.15], [-0.51, 2.67, 35.36], [-2.13, 1.15, 33.54], [-0.52, 2.67, 32.78], [-3.74, 1.15, 31.76], [-2.13, 2.67, 30.99], [-3.75, 1.15, 29.13], [-2.13, 2.66, 28.35], [-2.13, 1.15, 27.34], [-0.52, 2.72, 26.51], [-0.52, 4.19, 37.91], [-11.81, 5.71, 37.1], [-11.81, 4.19, 36.15], [-10.2, 5.71, 35.36], [-11.81, 4.19, 33.54], [-10.2, 5.71, 32.78], [-0.52, 4.19, 31.76], [-11.81, 5.71, 31.0], [-0.51, 4.19, 29.15], [-11.81, 5.72, 28.34], [-11.82, 4.19, 27.44], [-10.17, 5.71, 26.56], [-10.2, 4.19, 37.91], [-8.58, 5.71, 37.1], [-8.58, 4.19, 36.15], [-6.97, 5.71, 35.36], [-8.58, 4.19, 33.54], [-6.97, 5.71, 32.78], [-10.2, 4.19, 31.76], [-8.58, 5.71, 31.01], [-10.19, 4.19, 29.15], [-8.58, 5.71, 28.36], [-8.58, 4.19, 27.4], [-7.0, 5.71, 26.56], [-6.97, 4.19, 37.91], [-5.36, 5.71, 37.1], [-5.36, 4.19, 36.15], [-3.74, 5.71, 35.36], [-5.36, 4.19, 33.54], [-3.74, 5.71, 32.78], [-6.97, 4.19, 31.76], [-5.36, 5.71, 31.0], [-6.97, 4.19, 29.15], [-5.36, 5.72, 28.34], [-5.34, 4.19, 27.43], [-3.73, 5.68, 26.54], [-3.74, 4.19, 37.91], [-2.13, 5.71, 37.1], [-2.13, 4.19, 36.15], [-0.51, 5.71, 35.36], [-2.13, 4.19, 33.54], [-0.52, 5.71, 32.78], [-3.74, 4.19, 31.76], [-2.13, 5.72, 30.99], [-3.74, 4.19, 29.15], [-2.13, 5.72, 28.36], [-2.13, 4.19, 27.48], [-0.52, 5.67, 26.54]], "largest_force_eV_per_A": 0.022}, "notes_on_the_results": {"known_limit": "The crystals have begun to react or mix, which the values include, where atoms have lost at least half of their shortest bonds to their own crystal and are bonded to the other: 1 Zn of ZnTe (from Te to Ta) and 1 Te of ZnTe (from Zn to Ta). Against measurements of liquid metals on crystals with a gap, this method's works of separation did worse than predicting no change. They are those of ideal, clean faces, and can be many times the measured ones, above all on diamond, SiC and nitrides. Where a line on other endings gives only their values, their warnings weren't printed. Such an ending may have a field, charge in its bands, next to no gap or rearranged atoms, as about half of those in a test of junctions did. Our DFT code often warns that a k-mesh, which is shifted off Γ, lacks the crystal's symmetry. For 107 bulk crystals with that warning, the HSE06 gaps were within 0.1 eV of VASP's. Its effect on the slabs is untested.", "warnings": ["The interface has rearranged, moving an atom of Zn in ZnTe by 1.6 Å. The work includes that, and another search could end elsewhere."]}, "run_times": ["structure search with the learned potential PET-MAD and D3 (150 atoms): 266 s on 16 vCPUs (Intel Xeon).", "r²SCAN+rVV10 potentials and edges of a bulk crystal in our DFT code (2 atoms): 4 s on 16 vCPUs (AMD EPYC).", "HSE06 band edges of a bulk crystal in our DFT code (2 atoms): 26 s on 16 vCPUs (Intel Xeon).", "r²SCAN+rVV10 relaxation of a slab in our DFT code, 5 runs (54 to 150 atoms): 35 to 750 s each on 16 vCPUs (AMD EPYC).", "r²SCAN+rVV10 single point of a slab in our DFT code, 2 runs (150 atoms): 318 to 475 s each on 60 vCPUs (AMD EPYC, Intel Xeon).", "r²SCAN+rVV10 single point of a slab in our DFT code, 3 runs (54 to 96 atoms): 79 to 240 s each on 16 vCPUs (AMD EPYC, Intel Xeon)."]}